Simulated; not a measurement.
{"property": "segregation of a dopant, solute or vacancy to a planar fault", "host": "IrAl", "host_structure": "B2", "fault": "antiphase boundary on (1 1 0), with a shift of 1/2[1 -1 1]", "guest": "Mn on a site of Ir", "series": ["Guests on sites of Ir at the antiphase boundary on (1 1 0), with a shift of 1/2[1 -1 1] in B2 IrAl"], "definition": "A segregation energy is that of the cell with the guest at a site, less that with it at the reference, 11.7 Å from the fault's middle. A negative one means that the fault binds the guest. As the clean fault relaxed, its two sides moved 0.7 Å sideways from the ideal structure's.", "method": "r²SCAN, with plane waves and PAW, in a fixed periodic cell of 132 sites, in which the faults lie 23 Å apart and the guest 8.5 Å from its images. The learned potential PET-MAD, which knows no charge, relaxed 15 starts, with the guest or its neighbours pushed off each site. r²SCAN relaxed every atom, from each ideal site, keeping each start's symmetry. The plane waves faded out smoothly about a cutoff of 570 eV, with Gaussian smearing of 0.2 eV, and energies are taken to zero width. It was relaxed on 3×3×1 k-points, and its energy is on 9×8×2. The DFT code's search for lower electronic states ran on each final structure, on the coarser mesh, and included magnetic ones. PBEsol and RPBE repeated the main sites as single points on r²SCAN's structures, at 360 and 360 eV. The structures were scaled by 0.999 for PBEsol and 1.013 for RPBE, which brings the pure host to that functional's own volume. There is no spin–orbit coupling, and no vibration or temperature. Neighbours are listed out to 3.16 Å, or to 1.22 times the nearest one's distance if that is more. The ideal sites, and any forms of the potential's, were relaxed both from a moment of 3.5 μB on the guest and from none.", "known_errors": "These segregation energies haven't been checked against measurements. Wider or longer cells, or denser k-meshes, moved the energies of ten substitutional solutes in nonmagnetic elemental metals by 0.005 eV (5%) on average, and at most by 0.02. Larger cells weren't tried in compounds. A search with three times the starts and no symmetry changed one of 13 cases drawn at random, none of them an interstitial, by over 0.01 eV. That was Ni in TiN, by 0.06, which can leave its site in several directions. A metal's expansion is an estimate, corrected by the finer mesh's stress and a guessed stiffness, and can differ by 0.05 Å from its relaxed structure's.", "doubts": ["Some of these results are doubtful; see the notes after them."], "segregation_energy_on_the_site_nearest_the_fault's_middle_eV": {"r2SCAN": -0.139, "PBEsol": 0.552, "RPBE": 0.245}, "sites": [{"height_ang": 1.15, "segregation_energy_eV": {"r2SCAN": -0.139, "PBEsol": 0.552, "RPBE": 0.245}, "r2SCAN": {"without_the_guest": {"neighbours_ang": "2 Al at 2.535, 1 Al at 2.554, 2 Al at 2.563, 2 Al at 2.625, 1 Ir at 2.917, 4 Ir at 2.994, 1 Ir at 3.076", "bader_charge_e": -2.39}, "neighbours_ang": "1 Al at 2.597, 2 Al at 2.631, 2 Al at 2.673, 2 Al at 2.692, 2 Ir at 2.785, 2 Ir at 2.932, 1 Ir at 3.016, 1 Ir at 3.050", "move_off_the_site_ang": 0.19, "bader_charge_e": 0.12, "moment_muB": 3.5, "segregation_on_the_coarser_mesh_eV": -0.307}}, {"height_ang": 3.26, "segregation_energy_eV": {"r2SCAN": 0.404, "RPBE": 0.702}, "r2SCAN": {"without_the_guest": {"neighbours_ang": "2 Al at 2.547, 2 Al at 2.590, 2 Al at 2.597, 2 Al at 2.670, 1 Ir at 2.917, 1 Ir at 2.967, 3 Ir at 2.994, 1 Ir at 3.076", "bader_charge_e": -2.28}, "neighbours_ang": "2 Al at 2.635, 2 Al at 2.650, 2 Al at 2.657, 2 Al at 2.678, 1 Ir at 2.745, 2 Ir at 2.946, 1 Ir at 2.979, 2 Ir at 3.000", "move_off_the_site_ang": 0.09, "bader_charge_e": 0.29, "moment_muB": 3.43, "segregation_on_the_coarser_mesh_eV": 0.234}}, {"height_ang": 5.36, "segregation_energy_eV": {"r2SCAN": 0.489}, "r2SCAN": {"without_the_guest": {"neighbours_ang": "2 Al at 2.567, 4 Al at 2.593, 2 Al at 2.641, 1 Ir at 2.967, 1 Ir at 2.980, 4 Ir at 2.994", "bader_charge_e": -2.27}, "neighbours_ang": "2 Al at 2.490, 4 Al at 2.520, 2 Al at 2.556, 1 Ir at 2.992, 3 Ir at 3.002, 2 Ir at 3.012", "move_off_the_site_ang": 0.01, "bader_charge_e": -1.09, "segregation_on_the_coarser_mesh_eV": 0.462}}, {"height_ang": 9.58, "segregation_energy_eV": {"r2SCAN": 0.052}, "r2SCAN": {"without_the_guest": {"neighbours_ang": "4 Al at 2.590, 2 Al at 2.593, 2 Al at 2.604, 2 Ir at 2.986, 4 Ir at 2.993", "bader_charge_e": -2.31}, "neighbours_ang": "2 Al at 2.504, 4 Al at 2.516, 2 Al at 2.521, 2 Ir at 3.002, 4 Ir at 3.009", "move_off_the_site_ang": 0.0, "bader_charge_e": -1.14, "segregation_on_the_coarser_mesh_eV": 0.051}}, {"height_ang": 11.69, "role": "the reference", "stands_at_eV": 0.0, "r2SCAN": {"without_the_guest": {"neighbours_ang": "8 Al at 2.594, 2 Ir at 2.987, 4 Ir at 2.993", "bader_charge_e": -2.31}, "neighbours_ang": "6 Al at 2.513, 2 Al at 2.517, 2 Ir at 3.002, 4 Ir at 3.009", "move_off_the_site_ang": 0.0, "bader_charge_e": -1.15}}], "relaxation_volume_at_the_reference_from_the_cell's_pressure_r2SCAN_ang3": -3.9, "clean_fault_r2SCAN": {"energy_mJ_per_m2": 576, "expansion_along_the_normal_ang": 0.19, "volume_for_each_site_ang3": 13.52}, "perfect_crystal_r2SCAN": {"space_group": "Pm-3m (221)", "unstrained_cell_to_which_the_indices_refer": {"a_ang": 2.994, "b_ang": 2.994, "c_ang": 2.994, "alpha": 90.0, "beta": 90.0, "gamma": 90.0}, "bulk_modulus_at_fixed_shape_and_sites_GPa": 250}, "structures_r2SCAN": {"about": "The atoms are those nearest the guest, in Å from it, with z along the fault's normal.", "cell_ang": [[0.0, 8.467, 0.0], [-8.981, 0.0, 0.0], [-1.497, 0.723, 23.471]], "at_a_height_of_1.15_ang": ["Mn 0.000 0.000 0.000", "Al -0.005 1.302 -2.247", "Al 1.571 -2.110 0.059", "Al -1.573 -2.109 0.059", "Al 1.504 0.015 2.209", "Al -1.507 0.015 2.207", "Al -1.511 2.228 0.053", "Al 1.509 2.229 0.054", "Ir 1.487 -0.867 -2.188", "Ir -1.495 -0.865 -2.188", "Ir 2.923 0.121 0.155", "Ir -2.927 0.122 0.155", "Ir -0.001 -2.059 2.204", "Ir -0.001 2.094 2.217", "Al -0.005 -2.956 -2.142", "Al 2.984 1.259 -2.143", "Al -2.993 1.260 -2.143", "Ir 0.000 -4.116 0.141", "Ir 1.491 3.352 -2.248", "Ir 2.999 -2.104 2.263", "Ir -1.502 3.353 -2.248", "Ir -3.002 -2.104 2.264", "Ir 2.994 2.127 2.259", "Ir -2.996 2.127 2.259", "Al -0.004 -0.781 -4.271", "Ir -0.002 -0.004 4.354", "Al 3.004 -2.977 -2.160", "Al -3.012 -2.977 -2.160"], "at_the_reference": ["Mn 0.000 0.000 0.000", "Al -1.451 -0.001 2.051", "Al -1.451 0.001 -2.050", "Al 1.451 -0.001 2.050", "Al 1.451 0.001 -2.051", "Al -1.450 2.056 0.000", "Al 1.450 -2.056 0.000", "Al -1.451 -2.056 0.000", "Al 1.451 2.056 0.000", "Ir 3.002 0.000 0.000", "Ir -3.002 0.000 0.000", "Ir 0.000 -2.130 -2.126", "Ir 0.000 2.130 2.126", "Ir 0.000 2.131 -2.126", "Ir 0.000 -2.131 2.126", "Ir 0.000 0.004 -4.220", "Ir 0.000 -0.004 4.220", "Ir -2.993 2.121 2.111", "Ir 2.993 -2.121 -2.111", "Ir 2.993 2.120 2.111", "Ir -2.993 -2.120 -2.111", "Ir -2.993 -2.122 2.111", "Ir 2.993 2.122 -2.111", "Ir -2.993 2.122 -2.111", "Ir 2.993 -2.122 2.111", "Ir 0.000 -4.234 0.000"]}, "notes_on_the_results": {"doubts": ["The two farthest sites differ by 0.052 eV, or 11% of the largest energy near the fault, so the reference is that uncertain.", "The guest's moment differs by over 1 μB between sites, so their energies are of unlike magnetic states.", "In PBEsol the largest moments at the main sites are 0, 2.98 and 2.54 μB, unlike r²SCAN's, so its energies are of another magnetic state.", "Every method takes the structures that r²SCAN prefers. At one or more sites, PBEsol prefers another form or spin, so from its own lowest structures its energies would differ."]}, "run_times": ["r²SCAN relaxation of the perfect crystal, in the DFT code (2 atoms): 17 s on 8 vCPUs (AMD EPYC).", "a search of a boundary's structures on the learned potential PET-MAD (22 atoms): 32 s on 16 vCPUs (AMD EPYC).", "r²SCAN relaxation of a fault, with single points of it and of the perfect crystal, in the DFT code (22 atoms): 722 s on 16 vCPUs (AMD EPYC).", "a search of a guest's sites and forms on the learned potential PET-MAD (132 atoms): 51 s on 16 vCPUs (AMD EPYC).", "r²SCAN runs of the wide cell without a guest, in the DFT code, 2 runs (132 atoms): 179 to 1,190 s each on 16 vCPUs (AMD EPYC 9R45, Intel Xeon).", "r²SCAN relaxation and single point of a guest at one site, in the DFT code, 8 runs (132 atoms): 56 to 268 s each on one H100.", "r²SCAN relaxation and single point of a guest at one site, in the DFT code (132 atoms): 2,045 s on 16 vCPUs (Intel Xeon).", "r²SCAN relaxation and single point of a guest at one site, in the DFT code (132 atoms): 1,413 s on 32 vCPUs (Intel Xeon 6975P-C).", "PBEsol search for the perfect crystal's volume, in the DFT code (2 atoms): 5 s on 8 vCPUs (AMD EPYC).", "PBEsol single points on r²SCAN's structures, in the DFT code (132 atoms): 535 s on 16 vCPUs (Intel Xeon 6975P-C).", "PBEsol single points on r²SCAN's structures, in the DFT code, 2 runs (132 atoms): 30 to 32 s each on one H100.", "RPBE search for the perfect crystal's volume, in the DFT code (2 atoms): 6 s on 8 vCPUs (AMD EPYC).", "RPBE single points on r²SCAN's structures, in the DFT code (132 atoms): 748 s on 16 vCPUs (Intel Xeon).", "RPBE single points on r²SCAN's structures, in the DFT code, 2 runs (132 atoms): 31 to 32 s each on one H100."]}